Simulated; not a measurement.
{"series": "Adsorption of compounds of C on fluorinated rutile TiO₂(110), with 5.2 terminal F and 5.2 bridging F per nm²", "what_changes": "the ligands", "about": "These values are gathered from the members' own records, and the series may have further members that aren't given here. A pair of members is compared in the methods that have both. The methods disagree on it if two put it in opposite orders, each by more than any stated margin, and it's otherwise too close to tell if one is within that margin. Signs are counted likewise. A percentage is null where the mean size is within the margin. Agreement between methods doesn't show that they're right.", "quantities": [{"quantity": "adsorption energy, in eV", "methods_and_checks": ["Plane-wave PAW DFT, with one adsorbate in a periodic slab's cell. A learned potential proposed the poses, r²SCAN+rVV10 relaxed the best, and the other functionals took its lowest structure, which they relaxed again on metals and left as it was elsewhere, so another form may be lower in them. Each value is for the lowest structure found in which the adsorbate stays whole, counted from the clean slab and the free adsorbate, and is negative for binding. A member that reacted in every start, or in effect in its lowest structure, is missing. Reactions weren't searched for and no barrier was calculated, so a member with no remark on a lower product may be only metastable too. Members can also differ in their cell, as each one's coverage shows, and unlike surfaces in their slab's thickness and in how fully they're ended."], "members": [{"member": "CH4", "note": "0.9 per nm²; no bond to the surface; counted from a metastable form of the clean slab; its class is unchecked against measurements", "r²SCAN+rVV10": -0.13, "rev-vdW-DF2": -0.11, "RPBE-D3": -0.15, "HSE06-D3": -0.17, "ωB97M-V": -0.14}, {"member": "CHF3", "note": "0.9 per nm²; no bond to the surface; counted from a metastable form of the clean slab; its class is unchecked against measurements", "r²SCAN+rVV10": -0.27, "rev-vdW-DF2": -0.18, "RPBE-D3": -0.15, "HSE06-D3": -0.21, "ωB97M-V": -0.25}, {"member": "CF4", "note": "0.9 per nm²; no bond to the surface; counted from a metastable form of the clean slab; its class is unchecked against measurements", "r²SCAN+rVV10": -0.22, "rev-vdW-DF2": -0.14, "RPBE-D3": -0.12, "HSE06-D3": -0.16, "ωB97M-V": -0.21}], "agreement": {"margin": 0.05, "all methods": {"on_each_member's_sign": {"agree": 3, "disagree": 0}, "on_each_pair's_order": {"agree": 0, "disagree": 0, "too_close_to_tell": 3}}, "rev-vdW-DF2 against r²SCAN+rVV10": {"on_each_member's_sign": {"agree": 3, "disagree": 0}, "on_each_pair's_order": {"agree": 1, "disagree": 0, "too_close_to_tell": 2}, "mean_difference": 0.0633, "mean_absolute_difference_as_percent_of_the_mean_size": 30.6, "mean_absolute_difference_in_changes_between_members_as_percent_of_their_mean_size": 50.0}, "RPBE-D3 against r²SCAN+rVV10": {"on_each_member's_sign": {"agree": 3, "disagree": 0}, "on_each_pair's_order": {"agree": 0, "disagree": 0, "too_close_to_tell": 3}, "mean_difference": 0.0667, "mean_absolute_difference_as_percent_of_the_mean_size": 38.7, "mean_absolute_difference_in_changes_between_members_as_percent_of_their_mean_size": 100.0}, "HSE06-D3 against r²SCAN+rVV10": {"on_each_member's_sign": {"agree": 3, "disagree": 0}, "on_each_pair's_order": {"agree": 0, "disagree": 0, "too_close_to_tell": 3}, "mean_difference": 0.0267, "mean_absolute_difference_as_percent_of_the_mean_size": 25.8, "mean_absolute_difference_in_changes_between_members_as_percent_of_their_mean_size": 71.4}, "ωB97M-V against r²SCAN+rVV10": {"on_each_member's_sign": {"agree": 3, "disagree": 0}, "on_each_pair's_order": {"agree": 2, "disagree": 0, "too_close_to_tell": 1}, "mean_difference": 0.00667, "mean_absolute_difference_as_percent_of_the_mean_size": 6.5, "mean_absolute_difference_in_changes_between_members_as_percent_of_their_mean_size": 21.4}}}]}